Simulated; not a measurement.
{"property": "local vibrational modes of a defect", "host": "In₀.₅Ga₀.₅As, with In and Ga in alternate (001) planes (the real alloy is mostly random)", "formula": "InGaAs2", "defect": "Be on a site of Ga paired with Si on a site of In", "symbol": "Be_Ga–Si_In", "charge": "0", "space_group_of_the_host": "P-4m2", "series": ["Local modes of Be on a site of Ga paired with another defect, in In₀.₅Ga₀.₅As, with In and Ga in alternate (001) planes (the real alloy is mostly random)", "Local modes of Be_Ga–Si_In in In₀.₅Ga₀.₅As, with In and Ga in alternate (001) planes (the real alloy is mostly random), by charge", "Local modes of Be_Ga–Si_In(0) across hosts"], "method": "Every value is calculated by DFT, and not measured, in the plane-wave PAW program VASP 6.6.1, and is in the meta-GGA r²SCAN unless it's under another method's name. The cell has 64 sites, on the lattice of r²SCAN in our DFT code, with a shifted 2×2×2 k-mesh, a cutoff of 500 eV and the PAW files As_GW, Be, Ga_d_GW, In_d and Si. Each run began with a rough one in PBEsol. The form and spin that it starts from were the lowest at this charge in HSE06, in a search of many sites, shapes and spins in our DFT code, on an earlier build, in which this charge is stable for some Fermi levels. That leaves out states whose carrier spreads into the host's bands. Such a search misses a lower form in about 4% of cases. r²SCAN relaxed that start, and moved each light atom (Be#1 and Si#2) by ±0.02 Å along three axes. The other force constants began as the perfect supercell's in r²SCAN, with guessed springs for new bonds. Those that a local mode needs were then calculated, by further moves along it, until at least 95% of it lay along calculated moves. That analysis is by our own code. To compare methods, r²SCAN, the screened hybrid HSE06 and the GGAs PBEsol and RPBE were each set to relax the defect in a cell of 64 sites with one k-point, and to move it there along the highest of those modes, up to three (only the highest of a degenerate set), allowing for a small change in their shape. All keep that one lattice. Each method's own would change its values. There is no dispersion term, spin–orbit coupling, temperature or zero-point expansion of the lattice.", "lab_check": "For modes of heavier atoms, r²SCAN passed a check against 45 measured lines in semiconductors, with none in an oxide. It found no mode for one. Its harmonic values of the rest were 2.0% off on average and 9% at worst, and its changes between defects in one host were 8% off, with the right sign in 269 of the 270 that were over 3%. HSE06 was about 2% off, and PBEsol and RPBE 3 to 4% too low. Over both H and heavier atoms, 45 isotope shifts were 4.6% off. Most of the measured lines were read in abstracts, reviews and tables, and no mode in a gap of the host's bands was among them.", "known_error": "No larger cell was tried in this host. In silicon, a cell of this size with this k-mesh mostly gave wavenumbers up to 3% lower than one of 216 sites, and another structure for H beside Pt or Ag. Harder PAW files at 950 eV changed 115 defects' modes by 0.5% on average and 7% at most. Moving every atom changed three defects' by at most 0.2%. A mode near a band's edge can count as local in one cell and not in another, and one can be missed if it's weakly localised, above all in a gap, or if it lies mostly on a displaced neighbour. Under 1,000 cm⁻¹ HSE06's values, which come from its forces, are now and then rough. ", "definitions": "A local mode here lies outside the perfect crystal's phonon bands (over 1% above their top, or in a gap and 2.5% clear of them), and has at least 30% of its kinetic energy on the light atoms and their neighbours. The defect's other atoms may have modes of their own, which are given apart, and only where they were calculated and lie over 2% above the bands. The point group is that of the atoms within about 3 Å of the defect, to 0.05 Å. Modes that it makes degenerate are given as one, at their mean, since the cell's shape and its k-points can split them, and can lower the point group too. Wavenumbers are harmonic unless they're called anharmonic, and are for each element's commonest isotope. Whether a mode shows in infrared absorption or Raman scattering isn't calculated. A light atom's force constants and own wavenumbers are with every other atom held, along its three principal axes, and aren't lines of a spectrum. Its quartiles are those of the wavenumbers among which its kinetic energy along that axis is shared once all atoms move. Inside the host's bands these are rough, since they rest mostly on the perfect crystal's force constants, and are no sharp lines. A small v is a vacancy.", "notes": ["The perfect host's force constants were partly calculated with the PAW file In_d_GW in place of In_d."], "structure_in_r²SCAN": {"shape": "One Be lies on a 4-fold site of Ga, with 4 As at 2.30 to 2.42 Å. One Si lies on a 4-fold site of In, with 4 As at 2.42 to 2.43 Å. Those two atoms are 4.09 Å apart.", "point_group": "C1", "atoms_Å": {"Be#1": "0.000 0.000 0.000", "Si#2": "-2.079 -1.997 -2.898", "As#3": "-0.011 -1.895 1.310", "As#4": "1.946 0.056 -1.232", "As#5": "-0.025 1.975 1.288", "As#6": "-1.978 -0.113 -1.388", "As#7": "-2.083 -3.949 -1.463", "As#8": "-0.154 -2.021 -4.375", "As#9": "-4.009 -2.020 -4.376"}, "largest_force_left_eV/Å": 0.004}, "electrons_in_r²SCAN": {"net_spin_μB": 0, "least_gap_within_one_spin_at_the_k_point_eV": 1.32, "energies_of_other_net_spins_above_it_unrelaxed_with_64_sites_and_one_k_point_eV": {"2 μB": 1.28}}, "top_of_the_host's_phonon_bands_in_r²SCAN": "267 cm⁻¹, from the force constants of a perfect cell of 216 sites. Those lack the long-range field of the longest longitudinal optical waves, which may lie higher, or in a gap. Without that field a gap among the optical bands can also close, and a mode in it then isn't listed.", "local_modes": [{"r²SCAN_wavenumber_cm⁻¹": 452, "degeneracy": 1, "lies": "69% above the host's phonon bands", "shares_of_its_kinetic_energy": {"Be#1": 0.93, "As#3": 0.03, "As#4": 0.03}, "moves_for_a_longest_of_1": {"Be#1": "0.48 0.55 -0.68", "As#3": "-0.01 -0.05 0.04", "As#4": "-0.04 -0.01 0.04"}, "changes_of_bonds_with_those_moves": {"Be#1–As#3": 0.91, "Be#1–As#4": -0.84}, "direction_of_Be#1's_move": "47° from the c axis", "by_method_with_64_sites_and_one_k_point_cm⁻¹": {"r²SCAN": 462, "HSE06": 473, "PBEsol": 471, "RPBE": 490}, "methods'_range_as_%_of_their_mean": 5.8}, {"r²SCAN_wavenumber_cm⁻¹": 425, "degeneracy": 1, "lies": "59% above the host's phonon bands", "shares_of_its_kinetic_energy": {"Be#1": 0.92, "As#4": 0.02}, "moves_for_a_longest_of_1": {"Be#1": "0.59 -0.78 -0.22", "Si#2": "0.05 -0.05 0.00", "As#4": "-0.04 0.01 0.03"}, "changes_of_bonds_with_those_moves": {"Be#1–As#3": -0.56, "Be#1–As#4": -0.64, "Be#1–As#5": 0.83, "Be#1–As#6": 0.34}, "direction_of_Be#1's_move": "78° from the c axis", "by_method_with_64_sites_and_one_k_point_cm⁻¹": {"r²SCAN": 413, "HSE06": 430, "PBEsol": 426, "RPBE": 449}, "methods'_range_as_%_of_their_mean": 8.4}, {"r²SCAN_wavenumber_cm⁻¹": 372, "degeneracy": 1, "lies": "39% above the host's phonon bands", "motion": "It's shared by Be#1 and Si#2.", "shares_of_its_kinetic_energy": {"Be#1": 0.74, "Si#2": 0.18, "As#5": 0.02}, "moves_for_a_longest_of_1": {"Be#1": "0.62 0.34 0.71", "Si#2": "0.06 -0.23 -0.14", "As#5": "-0.01 -0.04 -0.04", "As#6": "-0.04 0.04 -0.01"}, "changes_of_bonds_with_those_moves": {"Be#1–As#3": -0.14, "Be#1–As#4": -0.17, "Be#1–As#5": -0.72, "Be#1–As#6": 0.96, "Si#2–As#6": 0.29, "Si#2–As#7": -0.12, "Si#2–As#8": -0.16}, "direction_of_Be#1's_move": "45° from the c axis", "isotopes_in_r²SCAN": [{"change": "³⁰Si in place of ²⁸Si at Si#2", "wavenumber_cm⁻¹": 370, "shift_cm⁻¹": -1.7}], "by_method_with_64_sites_and_one_k_point_cm⁻¹": {"r²SCAN": 365, "HSE06": 375, "PBEsol": 384, "RPBE": 409}, "methods'_range_as_%_of_their_mean": 11.4}, {"r²SCAN_wavenumber_cm⁻¹": 355, "degeneracy": 1, "lies": "33% above the host's phonon bands", "shares_of_its_kinetic_energy": {"Si#2": 0.78, "As#6": 0.06, "As#9": 0.06, "Be#1": 0.06, "As#7": 0.02}, "moves_for_a_longest_of_1": {"Be#1": "0.29 0.15 0.33", "Si#2": "0.32 0.13 0.94", "As#6": "-0.05 -0.10 -0.14", "As#7": "-0.02 0.05 -0.09", "As#8": "0.03 -0.01 -0.07", "As#9": "-0.12 -0.01 -0.12"}, "changes_of_bonds_with_those_moves": {"Be#1–As#5": -0.33, "Be#1–As#6": 0.55, "Si#2–As#6": -0.86, "Si#2–As#7": -0.55, "Si#2–As#8": 0.39, "Si#2–As#9": 0.99}, "direction_of_Si#2's_move": "20° from the c axis", "isotopes_in_r²SCAN": [{"change": "³⁰Si in place of ²⁸Si at Si#2", "wavenumber_cm⁻¹": 346, "shift_cm⁻¹": -9.5}]}, {"r²SCAN_wavenumber_cm⁻¹": 349, "degeneracy": 1, "lies": "31% above the host's phonon bands", "shares_of_its_kinetic_energy": {"Si#2": 0.81, "As#7": 0.07, "As#8": 0.06, "As#6": 0.02}, "moves_for_a_longest_of_1": {"Be#1": "0.16 0.07 0.14", "Si#2": "0.65 0.67 -0.35", "As#6": "-0.06 -0.08 -0.03", "As#7": "-0.04 -0.14 0.09", "As#8": "-0.13 -0.04 0.09", "As#9": "-0.08 -0.04 -0.01"}, "changes_of_bonds_with_those_moves": {"Be#1–As#5": -0.14, "Be#1–As#6": 0.28, "Si#2–As#6": -0.41, "Si#2–As#7": 0.92, "Si#2–As#8": -0.88, "Si#2–As#9": 0.37}, "direction_of_Si#2's_move": "69° from the c axis", "isotopes_in_r²SCAN": [{"change": "³⁰Si in place of ²⁸Si at Si#2", "wavenumber_cm⁻¹": 340, "shift_cm⁻¹": -9.5}]}, {"r²SCAN_wavenumber_cm⁻¹": 340, "degeneracy": 1, "lies": "27% above the host's phonon bands", "shares_of_its_kinetic_energy": {"Si#2": 0.7, "Be#1": 0.12, "As#8": 0.05, "As#9": 0.04, "As#6": 0.03, "As#7": 0.03}, "moves_for_a_longest_of_1": {"Be#1": "0.61 0.02 0.44", "Si#2": "-0.74 0.67 0.05", "As#6": "0.00 -0.10 -0.09", "As#7": "0.05 -0.12 0.04", "As#8": "0.13 -0.05 -0.07", "As#9": "0.12 -0.03 0.06"}, "changes_of_bonds_with_those_moves": {"Be#1–As#3": -0.26, "Be#1–As#4": -0.32, "Be#1–As#5": -0.27, "Be#1–As#6": 0.8, "Si#2–As#6": -0.66, "Si#2–As#7": 0.63, "Si#2–As#8": 0.78, "Si#2–As#9": -0.68}, "direction_of_Si#2's_move": "87° from the c axis", "isotopes_in_r²SCAN": [{"change": "³⁰Si in place of ²⁸Si at Si#2", "wavenumber_cm⁻¹": 332, "shift_cm⁻¹": -8.3}]}], "light_atoms_in_r²SCAN": [{"atom": "Be#1", "neighbours_Å": {"As#3": 2.303, "As#4": 2.304, "As#5": 2.358, "As#6": 2.419}, "principal_axes": [{"axis": "-0.48 -0.55 0.68", "force_constant_eV/Å²": 6.36, "own_wavenumber_cm⁻¹": 438, "quartiles_cm⁻¹": [450, 450, 450]}, {"axis": "-0.57 0.79 0.24", "force_constant_eV/Å²": 5.61, "own_wavenumber_cm⁻¹": 411, "quartiles_cm⁻¹": [430, 430, 430]}, {"axis": "0.67 0.27 0.69", "force_constant_eV/Å²": 4.15, "own_wavenumber_cm⁻¹": 354, "quartiles_cm⁻¹": [360, 370, 370]}]}, {"atom": "Si#2", "neighbours_Å": {"As#6": 2.417, "As#7": 2.423, "As#8": 2.426, "As#9": 2.43}, "principal_axes": [{"axis": "0.16 0.33 0.93", "force_constant_eV/Å²": 11.2, "own_wavenumber_cm⁻¹": 330, "quartiles_cm⁻¹": [360, 360, 360]}, {"axis": "0.40 0.84 -0.37", "force_constant_eV/Å²": 10.7, "own_wavenumber_cm⁻¹": 322, "quartiles_cm⁻¹": [350, 350, 350]}, {"axis": "0.90 -0.43 0.00", "force_constant_eV/Å²": 10.4, "own_wavenumber_cm⁻¹": 318, "quartiles_cm⁻¹": [340, 340, 340]}]}], "bonds_by_method_with_64_sites_and_one_k_point_Å": {"mean from Be#1 to As#3, As#4 and As#5": {"r²SCAN": 2.322, "HSE06": 2.318, "PBEsol": 2.312, "RPBE": 2.294}, "mean from Si#2 to As#6, As#7, As#8 and As#9": {"r²SCAN": 2.424, "HSE06": 2.423, "PBEsol": 2.433, "RPBE": 2.423}}, "host_crystal": {"primitive_cell_Å": ["4.1530 0.0000 0.0000", "0.0000 4.1530 0.0000", "0.0000 0.0000 5.9224"], "supercell_matrices": {"64 sites": [[2, -2, 0], [2, 2, 0], [0, 0, 2]]}}, "run_times": ["r²SCAN relaxation, force constants and local modes, in VASP, in the small cell, on a 2×2×2 k-mesh (64 atoms): 4,410 s on 32 vCPUs (AMD EPYC).", "r²SCAN relaxation and displacements, in VASP, in the small cell (64 atoms): 1,415 s on 16 vCPUs (AMD EPYC).", "HSE06 relaxation and displacements, in VASP, in the small cell (64 atoms): 1,568 s on 32 vCPUs (Intel Xeon).", "PBEsol relaxation and displacements, in VASP, in the small cell (64 atoms): 591 s on 16 vCPUs (AMD EPYC).", "RPBE relaxation and displacements, in VASP, in the small cell (64 atoms): 421 s on 16 vCPUs (Intel Xeon).", "r²SCAN single point at another spin, in VASP, in the small cell (64 atoms): 166 s on 32 vCPUs (AMD EPYC)."]}